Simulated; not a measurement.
{"formula": "EuLuF5", "space_group": "C2/c", "property": "effective masses", "method": {"name": "r²SCAN without spin–orbit coupling or phonons, as the bare bands' conductivity masses, averaged over each edge's carriers at 300 K", "program": "The DFT code and BoltzTraP2 26.3.1", "known_error": "We have no test on magnets or on bands as narrow as its holes', whose masses depend strongly on the functional, and whose real carriers often hop as small polarons."}, "notes": ["A carrier's mass is the harmonic mean over directions.", "The distance to the next band is the least at one k-point, among the states within 0.1 eV of the edge.", "A density-of-states mass is that of one band with both spins which would hold as many carriers.", "Spin–orbit coupling on its heavy atoms can change the masses markedly.", "r²SCAN puts lutetium's filled 4f level too high, so it may form the valence top here or mix into it, where a real crystal's doesn't.", "The moments are held in their order, which a real crystal may have lost at 300 K. Another order, even of nearly the same energy, can halve or double a heavy mass.", "Values are capped at 50 mₑ. A heavier mass is only rough, and the interpolation's noise can make it far too light.", "r²SCAN puts europium's filled 4f states too high, so the holes here may be theirs where a real crystal's aren't.", "Coordinates of k are in the reciprocal axes of the conventional cell.", "The remaining notes are on the crystal's structure and ground state.", "r²SCAN can make the volume of a compound of divalent Eu 5% too small.", "r²SCAN puts europium's filled 4f states too high, so the real gap may be much wider than r²SCAN's.", "r²SCAN can choose the wrong magnetic order, or give one to a crystal that really has none."], "caution": "Some of these results are doubtful; see the notes after them.", "values": {"electron_mass_mₑ": 0.59, "electron_masses_by_direction_mₑ": {"along b": 0.55, "normal to the bc plane": 0.6, "along c": 0.62}, "electron_density_of_states_mass_mₑ": 0.36, "effective_density_of_conduction_states_at_300_K_per_cm3": 5.5e+18, "conduction_bottom_at": "Γ", "distance_to_the_next_conduction_band_of_its_spin_eV": 0.91, "distance_to_the_conduction_bottom_of_the_other_spin_eV": 0.26, "hole_mass_mₑ": "over 50", "hole_masses_by_direction_mₑ": {"at 13° from [10−1]": "over 50", "at 3° from [101]": "over 50", "along b": "over 50"}, "hole_density_of_states_mass_mₑ": 44, "effective_density_of_valence_states_at_300_K_per_cm3": 7.4e+21, "valence_top_at": "near k = (0.4, 0.02, 0.23)", "distance_to_the_next_valence_band_of_its_spin_eV": 0.0, "distance_to_the_valence_top_of_the_other_spin_eV": "over 3"}, "structure": {"cell": {"a": 4.267, "b": 15.496, "c": 5.61, "beta": 93.04}, "sites": [["Eu", "4e", 0, 0.1745, 0.25], ["Lu", "4e", 0, 0.4241, 0.25], ["F", "4e", 0, 0.8776, 0.25], ["F", "8f", 0.01, 0.3118, 0.0032], ["F", "8f", 0.2331, 0.4633, 0.6002]], "relaxed_in": "r²SCAN", "starting_structure": "a guess, made by putting other elements into another crystal's structure, and relaxing or resizing it with learned potentials"}, "ground_state": {"method": "r²SCAN", "program": "dft", "energy_above_hull_meV_per_atom": 0, "magnetic_order": "ferromagnetic", "kind_of_order_is_decided_in_this_method": false}, "notes_on_the_results": {"notes": ["Holes, whose edge lies at a point near k = (0.4, 0.02, 0.23): 170 mₑ at 13° from [10−1], 430 at 3° from [101] and 3800 along b, with a harmonic mean of 350. Their density-of-states mass, that of one band with both spins which would hold as many carriers as all their valleys do, is 44.3 mₑ. At the edge's own wavevector, the next band of its spin lies 0.03 eV lower. Among the states within 0.1 eV of the edge, that vertical distance falls to zero. The other spin's edge lies about 6.06 eV lower.", "The gap of these bands, 1.29 eV, is well under HSE06's, 3.61, so their edges may be other states than the real ones, or have other shapes.", "The interpolation failed our checks on a uniform k-mesh of 288 points, so these masses are from one of 864, with any finer points near the band edges.", "The remaining notes are on the crystal's structure and ground state.", "The magnetic order is undecided, since the lowest states are too close to rank with confidence.", "The gap depends on the order: in r²SCAN and on the same k-points, another state, with opposed spins and no net moment, has a gap that is 0.11 eV wider."]}, "run_times": {"this_property": ["r²SCAN single point with band energies, 12 runs (14 atoms, 240 k-points, spin-polarised): from 17 s (bands at 1 k-point) to 63 s (bands at 320 k-points) on 16 vCPUs (Intel Xeon), summing to 6.7 min.", "BoltzTraP2, band interpolation and Boltzmann transport, 2 runs (14 atoms, 16 bands): 9 s (300 irreducible k-points) and 24 s (740 irreducible k-points) on 4 vCPUs (AMD EPYC).", "Together these used 1.8 vCPU-hours."]}}